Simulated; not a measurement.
{"formula": "Sr2Al2GeO7", "space_group": "P2_1", "property": "dielectric response", "method": {"name": "r²SCAN perturbation theory, at 0 K", "program": "dft", "known_error": "In our tests against measurements, in r²SCAN, electronic permittivities of main-group and closed-shell compounds were typically 4% too high (65 crystals), and static ones under 20 were 4% off (85, mostly measured at room temperature)."}, "notes": ["The indices and the reflectance, at normal incidence, hold well below the gap and above the vibrations, and the polarisability is by Clausius and Mossotti's relation. A single permittivity is a mean over directions, and the single index and the reflectance follow from the mean electronic permittivity. The principal indices are listed lowest first, and the birefringence is their spread.", "Tensors have x along a and y in the plane of a and b, and a Born tensor is that of the atom at its site's listed position, with a row for each direction of the field. An element's sites are numbered in the structure's order.", "The listed frequencies are harmonic, at Γ and transverse, with each degenerate set given once. Stability away from Γ wasn't calculated.", "The static permittivity is for a cell that keeps its shape, so it leaves out any part from a piezoelectric strain.", "The remaining notes are on the crystal's structure and ground state.", "The gap in r²SCAN is typically 20 to 30% too narrow, by our tests."], "structure": {"cell": {"a": 5.337, "b": 7.921, "c": 7.93, "beta": 90.72}, "sites": [["Sr", "2a", 0.0058, 0, 0.3988], ["Sr", "2a", 0.0176, 0.3219, 0.0749], ["Al", "2a", 0.4681, 0.5225, 0.8949], ["Al", "2a", 0.4991, 0.6673, 0.25], ["Ge", "2a", 0.4644, 0.8097, 0.6082], ["O", "2a", 0.2101, 0.0236, 0.111], ["O", "2a", 0.2135, 0.3069, 0.3924], ["O", "2a", 0.3114, 0.7452, 0.4184], ["O", "2a", 0.3182, 0.335, 0.8236], ["O", "2a", 0.3187, 0.0051, 0.6519], ["O", "2a", 0.3237, 0.5744, 0.0874], ["O", "2a", 0.3295, 0.6747, 0.7572]], "relaxed_in": "r²SCAN", "starting_structure": "a guess, made by putting other elements into another crystal's structure, and relaxing or resizing it with learned potentials"}, "values": {"static_permittivity": 7.98, "electronic_permittivity": 2.89, "ionic_permittivity": 5.09, "refractive_index": 1.7, "principal_refractive_indices": [1.7, 1.7, 1.702], "birefringence": 0.003, "reflectance_below_the_gap": 0.067, "electronic_polarisability_Å3_per_formula_unit": 15.5, "static_permittivity_tensor": [[6.76, 0, 0.08], [0, 8.65, 0], [0.08, 0, 8.54]], "electronic_permittivity_tensor": [[2.9, 0, 0], [0, 2.89, 0], [0, 0, 2.89]], "born_charges_e": [{"site": "Sr1", "mean": 2.44, "tensor": [[2.61, 0.11, -0.02], [-0.05, 2.33, -0.25], [0.04, -0.23, 2.38]]}, {"site": "Sr2", "mean": 2.44, "tensor": [[2.52, 0.03, 0.06], [0.02, 2.43, -0.29], [-0.03, -0.31, 2.38]]}, {"site": "Al1", "mean": 2.44, "tensor": [[2.41, 0.04, -0.03], [-0.05, 2.44, -0.01], [0.04, -0.02, 2.46]]}, {"site": "Al2", "mean": 2.63, "tensor": [[2.0, 0.06, -0.01], [-0.16, 2.94, -0.06], [-0.09, 0.04, 2.94]]}, {"site": "Ge", "mean": 2.98, "tensor": [[2.96, 0.03, 0], [-0.02, 3.0, 0.02], [0.02, -0.01, 2.97]]}, {"site": "O1", "mean": -1.95, "tensor": [[-2.13, -0.02, 0.03], [-0.04, -1.86, -0.11], [0.01, -0.07, -1.85]]}, {"site": "O2", "mean": -1.76, "tensor": [[-2.14, -0.03, 0.01], [-0.02, -1.57, -0.1], [0.02, -0.15, -1.58]]}, {"site": "O3", "mean": -1.81, "tensor": [[-1.59, 0.1, 0], [0.16, -1.62, -0.25], [-0.01, -0.25, -2.21]]}, {"site": "O4", "mean": -1.87, "tensor": [[-1.7, 0.12, 0.11], [0.05, -2.13, -0.19], [0.13, -0.16, -1.77]]}, {"site": "O5", "mean": -1.79, "tensor": [[-1.53, 0.01, -0.16], [0.01, -2.25, -0.3], [-0.18, -0.22, -1.6]]}, {"site": "O6", "mean": -1.86, "tensor": [[-1.64, -0.15, -0.1], [-0.13, -1.76, -0.15], [-0.04, -0.25, -2.17]]}, {"site": "O7", "mean": -1.89, "tensor": [[-1.77, -0.09, 0.1], [-0.06, -1.95, 0.53], [0.09, 0.55, -1.96]]}], "infrared_active_frequencies_cm-1": [73, 89, 90, 100, 117, 119, 129, 137, 143, 147, 148, 148, 171, 179, 181, 188, 194, 195, 201, 206, 217, 224, 242, 246, 249, 256, 259, 270, 282, 284, 291, 291, 318, 320, 340, 342, 343, 360, 361, 400, 412, 415, 457, 468, 472, 532, 545, 562, 570, 591, 591, 599, 633, 644, 655, 738, 760, 776, 777, 778, 781, 790, 794, 801, 830, 832, 837, 896, 896], "permittivity_that_each_adds": [0.02, 0.02, 0.03, 0.18, 0.46, 0.26, 0.0, 0.05, 0.21, 0.01, 0.08, 0.13, 0.0, 0.47, 0.0, 0.07, 0.04, 0.0, 0.19, 0.15, 0.03, 0.0, 0.01, 0.22, 0.05, 0.25, 0.08, 0.0, 0.0, 0.07, 0.12, 0.03, 0.11, 0.2, 0.1, 0.26, 0.03, 0.23, 0.05, 0.05, 0.02, 0.01, 0.01, 0.0, 0.0, 0.01, 0.0, 0.02, 0.0, 0.07, 0.01, 0.01, 0.0, 0.07, 0.0, 0.05, 0.15, 0.04, 0.04, 0.02, 0.06, 0.0, 0.04, 0.14, 0.0, 0.0, 0.02, 0.0, 0.0], "other_optical_frequencies_cm-1": [], "highest_polar_longitudinal_frequency_cm-1": 903}, "ground_state": {"method": "r²SCAN", "program": "dft", "energy_above_hull_meV_per_atom": 0, "magnetic_order": "none"}, "notes_on_the_results": {"notes": ["Of the 5.09 that the ions add to the mean permittivity, 0.47 comes from the vibration at 179 cm⁻¹ (kinetic energy 63% Sr, 21% O and 12% Ge) and 0.46 from that at 117 cm⁻¹ (62% Sr, 16% O and 16% Ge). The lowest vibration that adds 0.1 or more is at 100 cm⁻¹ (75% Sr and 19% O), and adds 0.18. The polar vibrations' mean frequency, weighted by what each adds and taken over inverse squares, is 188 cm⁻¹. That leaves out those under 100 cm⁻¹, which together add only 0.07.", "The lowest optical vibration's kinetic energy is 95% Sr, and the highest one's 82% O and 15% Al."]}, "run_times": {"this_property": ["r²SCAN DFPT Γ-point phonons, permittivity and Born charges with their ground state (24 atoms, 24 k-points, further k-points of its own for the field's response): 58 s on 16 vCPUs (AMD EPYC)."]}}